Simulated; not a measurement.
{"formula": "IrB", "space_group": "Cmcm", "property": "orbital make-up of the electronic states", "method": {"name": "r²SCAN, with Löwdin's projections of the states", "program": "our DFT code", "known_error": "In our tests on 61 crystals, our DFT code and VASP agreed within 0.05 eV on a centre and 1 point on a share nine times in ten, but another choice of orbitals often changes a share by 10 to 60% of itself, and typically moves a centre by 0.1 eV, or by 0.3 for an early metal's d and 0.7 for a metal's p."}, "notes": ["Our DFT code projects the states on free atoms' orbitals, made orthogonal by Löwdin's method, and our own script averages over energy, so counts and shares are approximate.", "A shell's centre is the mean energy of the middle 80% of its filled states, over all its element's atoms, and its marks are the means around their 10% and 90% points. Its count includes its share of the bonds, so a formally empty shell has one too.", "Energies are from the Fermi level, and states are counted down to −12 eV, or −17 for B 2p. A shell may have gaps between its marks, so its centre is a mean and needn't be a level. Weight in a distant band can pull a mark far out, and the centre too.", "Densities of states are of both spins, and are converged to about 5%, except beside narrow peaks and in dips. Those at the Fermi level are averaged over about 0.1 eV, so beside a steep edge they take in its tail.", "The rest of the states lies in shells that aren't named, such as most elements' outer s, or in no orbital, as between the atoms. Most metals' empty p shells aren't projected on, so their neighbours' counts and shares take in part of that weight.", "These states are calculated without spin–orbit coupling, which would split Ir 5d."], "caution": "The crystal's structure or ground state is in some doubt; see the notes after the results.", "values": {"filled_shells": {"Ir 5d": {"electrons_per_atom": 7.8, "centre_eV": -4.39, "lower_mark_eV": -7.9, "upper_mark_eV": -2.0}, "B 2p": {"electrons_per_atom": 2.4, "centre_eV": -5.76, "lower_mark_eV": -9.2, "upper_mark_eV": -2.5}}, "states_at_the_fermi_level_per_eV_per_atom": 0.11, "mean_states_per_eV_per_atom_in_ranges_from_the_fermi_level": {"−1.5 to 0 eV": 0.13, "−0.3 to 0 eV": 0.093, "0 to 0.3 eV": 0.13, "0 to 1.5 eV": 0.3}, "shares_at_the_fermi_level_percent": {"Ir 5d": 60, "B 2p": 24, "the rest": 16}, "states_at_the_fermi_level_per_eV_per_atom_of_its_element": {"Ir 5d": 0.13, "B 2p": 0.052}}, "structure": {"cell": {"a": 3.984, "b": 5.853, "c": 3.944}, "sites": [["Ir", "4c", 0, 0.2466, 0.25], ["B", "4c", 0, 0.6057, 0.25]], "relaxed_in": "r²SCAN", "starting_structure": "a guess, made by putting other elements into another crystal's structure, and relaxing or resizing it with learned potentials"}, "ground_state": {"method": "r²SCAN", "program": "our DFT code", "energy_above_hull_meV_per_atom": 0, "magnetic_order": "none"}, "notes_on_the_results": {"notes": ["Within 1.5 eV of the Fermi level the density of states, per eV and atom and averaged over about 0.1 eV, is highest (0.59) at the upper end of that range. Within 1.5 eV of the Fermi level it is lowest (0.089) at −0.25 eV.", "The remaining notes are on the crystal's structure and ground state.", "The crystal's relaxation began in space group Pnma with 8 atoms in the primitive cell, and ended within 0.03 Å of the higher symmetry of space group Cmcm.", "Learned potentials relaxed some other structures of this formula and put them higher, and DFT didn't calculate them, so one may still be lower."]}, "run_times": {"this_property": ["Our DFT code, r²SCAN single point with density of states (4 atoms, 1,089 k-points, 6,800-point k-mesh for the density of states): 22 s on 4 vCPUs (AMD EPYC)."]}}